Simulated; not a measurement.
{"formula": "ZnAl2B28", "space_group": "P1", "property": "elastic stiffness", "method": {"name": "r²SCAN, from the stresses under small strains with the atoms relaxed, at 0 K", "program": "dft", "known_error": "In our tests of r²SCAN on semiconductors and insulators without moments, the bulk modulus was typically 6% from the measured one (167 crystals), and the shear modulus 4%, mostly too high (57)."}, "caution": "Some of these results are doubtful; see the notes after them.", "structure": {"cell": {"a": 7.149, "b": 7.157, "c": 10.94, "alpha": 102.21, "beta": 101.45, "gamma": 111.52}, "sites": [["Zn", "1a", -0.0017, -0.0049, -0.0004], ["Zn", "1a", 0.221, 0.5614, 0.3164], ["Al", "1a", 0.5534, 0.2108, 0.6353], ["Al", "1a", 0.5727, 0.4926, 0.9044], ["Al", "1a", 0.6101, 0.792, 0.1664], ["Al", "1a", 0.9356, 0.5506, 0.5933], ["B", "1a", 0.1855, 0.2798, 0.4456], ["B", "1a", 0.1862, 0.1252, 0.289], ["B", "1a", 0.1877, 0.7792, 0.9471], ["B", "1a", 0.1876, 0.6219, 0.7904], ["B", "1a", 0.2078, 0.1363, 0.5639], ["B", "1a", 0.2097, 0.383, 0.8153], ["B", "1a", 0.2108, 0.6326, 0.0647], ["B", "1a", 0.2161, 0.8916, 0.3153], ["B", "1a", 0.2249, 0.394, 0.9831], ["B", "1a", 0.2311, 0.9004, 0.4836], ["B", "1a", 0.3475, 0.14, 0.4394], ["B", "1a", 0.3441, 0.6355, 0.9437], ["B", "1a", 0.3553, 0.2991, 0.7248], ["B", "1a", 0.3578, 0.0451, 0.0406], ["B", "1a", 0.356, 0.6994, 0.6933], ["B", "1a", 0.3554, 0.7989, 0.2247], ["B", "1a", 0.3586, 0.2029, 0.1978], ["B", "1a", 0.3588, 0.5456, 0.5398], ["B", "1a", 0.393, 0.3113, 0.0667], ["B", "1a", 0.3991, 0.8162, 0.5673], ["B", "1a", 0.495, 0.0405, 0.1959], ["B", "1a", 0.499, 0.5384, 0.6934], ["B", "1a", 0.549, 0.2133, 0.9846], ["B", "1a", 0.5559, 0.6982, 0.3258], ["B", "1a", 0.552, 0.4642, 0.2344], ["B", "1a", 0.5529, 0.9631, 0.7365], ["B", "1a", 0.5551, 0.1981, 0.8238], ["B", "1a", 0.5577, 0.7201, 0.4864], ["B", "1a", 0.6171, 0.5483, 0.5658], ["B", "1a", 0.6192, 0.0471, 0.0656], ["B", "1a", 0.6185, 0.7934, 0.8147], ["B", "1a", 0.6225, 0.2942, 0.3152], ["B", "1a", 0.6236, 0.3122, 0.4754], ["B", "1a", 0.6195, 0.8115, 0.9761], ["B", "1a", 0.6756, 0.4692, 0.1083], ["B", "1a", 0.6812, 0.9744, 0.6068], ["B", "1a", 0.7767, 0.1959, 0.2339], ["B", "1a", 0.7803, 0.7021, 0.7341], ["B", "1a", 0.8166, 0.2142, 0.5729], ["B", "1a", 0.8137, 0.3061, 0.1024], ["B", "1a", 0.8159, 0.4635, 0.2597], ["B", "1a", 0.8145, 0.967, 0.7623], ["B", "1a", 0.8162, 0.8123, 0.6056], ["B", "1a", 0.82, 0.715, 0.0749], ["B", "1a", 0.8269, 0.3747, 0.8569], ["B", "1a", 0.8264, 0.874, 0.362], ["B", "1a", 0.9442, 0.1133, 0.3181], ["B", "1a", 0.9497, 0.6162, 0.8177], ["B", "1a", 0.9583, 0.1241, 0.4848], ["B", "1a", 0.9628, 0.6223, 0.9848], ["B", "1a", 0.962, 0.3723, 0.7379], ["B", "1a", 0.9657, 0.8775, 0.239], ["B", "1a", 0.9837, 0.3853, 0.0102], ["B", "1a", 0.9854, 0.2295, 0.8558], ["B", "1a", 0.9883, 0.7316, 0.3535], ["B", "1a", 0.9905, 0.8848, 0.5109]], "relaxed_in": "r²SCAN", "starting_structure": "a guess, made by putting other elements into another crystal's structure, and relaxing or resizing it with learned potentials"}, "values": {"bulk_modulus_GPa": null, "shear_modulus_GPa": null, "young_modulus_GPa": null, "poisson_ratio": null, "elastically_stable": null, "elastic_constants_GPa": null, "density_g_per_cm3": 2.89}, "ground_state": {"method": "r²SCAN", "program": "dft", "energy_above_hull_meV_per_atom": 0, "magnetic_order": "none"}, "notes_on_the_results": {"notes": ["A strain of about 1% moves atoms by up to 0.43 Å, too far for the stresses to be taken as linear in it, so there are no reliable elastic constants. The crystal is very soft along that motion, or unstable. Atoms of the site Zn1, counting that element's sites in the structure's order, move furthest, one of them roughly along [101], under the strain ε₁ = +1% (x along a and y in the plane of a and b).", "A linear fit to the stresses all the same gives, in GPa, C₁₁ = 350, C₁₂ = 86.5, C₁₃ = 77.9, C₂₂ = 364, C₂₃ = 74.9, C₃₃ = 448, C₄₄ = 191, C₅₅ = 201, C₆₆ = 175, C₁₄ = −37.3, C₁₅ = −37.3, C₁₆ = −16.2, C₂₄ = 64.6, C₂₅ = 13.8, C₂₆ = 23.6, C₃₄ = 28.3, C₃₅ = −34.4, C₃₆ = 3.8, C₄₅ = −1.8, C₄₆ = −6.8, C₅₆ = −22.5 (atoms relaxed under strains of about 1%, x along a and y in the plane of a and b). Hill's mean of those gives a bulk modulus of 180 GPa and a shear modulus of 166 GPa. These numbers may be far off, and don't count as results.", "The remaining notes are on the crystal's structure and ground state.", "At its size, the gap in r²SCAN is typically 20 to 40% too narrow, by our tests, and can be under half the real one."]}, "run_times": {"this_property": ["r²SCAN relaxation in a fixed cell for the elastic constants, 12 runs (62 atoms, 140 k-points): from 2.3 min (5 steps) to 5.5 min (13 steps) on 16 vCPUs (AMD EPYC), summing to 42 min."]}}